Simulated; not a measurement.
{"property": "ideal tensile strength", "host": "Cu", "host_structure": "fcc", "load": "tension along [1 1 0]", "guest": "Zr on 1 of 16 Cu sites", "cell": "Cu15Zr", "series": ["The ideal strength of fcc Cu in tension along [1 1 0], with a guest on 1 of 16 Cu sites", "The ideal strength of fcc Cu in tension along [1 1 0], by its share of Zr on Cu sites"], "definition": "The crystal is stretched along [1 1 0], which is z, with its atoms and the other five stresses relaxed. The x axis is along [0 0 1]. The guests form an ordered, neutral superlattice, whether or not so much would dissolve. Its planes of guests can set the peak, so a random solution's strength may be quite different. The ideal strength is the first peak of the true stress against the engineering strain, along a path that keeps the cell's periodicity and the symmetry that the load leaves. It is an upper bound for a crystal with no defects, and real ones usually fail far below it.", "method": "r²SCAN, PBEsol and RPBE each relaxed the crystal and followed its own path, in VASP 6.6.1 (a patched build), in a cell of 16 atoms with 729 k-points and Methfessel–Paxton smearing of 0.5 eV. All values are from plane waves to 600 eV and the PAW datasets Cu_GW and Zr_sv_GW. Stresses were corrected for the basis's Pulay stress. An optimiser of ours relaxed whatever the load's symmetry leaves free, until what was left should change the stress by about 1% or 0.02 GPa, though a point, even the peak, can be some 6% high where the crystal is about to give way. The highest point was then nudged, within that symmetry, and relaxed again more tightly. A fall of under 2% or 0.12 GPa isn't counted as a peak. The peak is the highest calculated point, so its strain can be off by half a step, and its stress can be about 2% low. The runs had no spin, and at the highest stress a start from parallel moments found no lower state. With no load, the cell was also relaxed from a shake, which found nothing over 0.015 eV lower. The pure host's path, on its own usual k-mesh, was tested near its highest stress, and further back if it was unstable there. The test took the phonons by finite displacements (Phonopy), at the 32 wavevectors of a supercell of 32 atoms with 288 k-points, and long waves in every direction from the elastic constants under that stress. It misses instabilities at other wavevectors, and any that has healed by that strain. Wavevectors are in the conventional cell's reciprocal vectors. There is no spin–orbit coupling, zero-point motion or temperature.", "known_errors": "Values of this sort haven't been checked against measurements. In a sample of cases, a finer k-mesh with less smearing moved most peaks by under 1%, but several metals' by up to 7%. Where a curve pauses, the mesh can also decide whether that pause counts as the first peak, and so change the value severalfold. Single points in a second code, our DFT code, on the same structures gave most peak stresses within 2%, and all over 1 GPa within 6%. A metal's first slope is less certain than its peak. In tests of a metal with a guest, the finer mesh moved changes from the pure host of under 20% by up to 2 percentage points, so a smaller change means little.", "peak_stress_GPa": {"r2SCAN": 3.44, "PBEsol": 3.77, "RPBE": 3.02}, "agreement": "The methods span 0.75 GPa, or 22% of their mean size.", "strain_at_the_peak_percent": {"r2SCAN": 6.2, "PBEsol": 6.2, "RPBE": 6.2}, "how_the_path_ends": {"r2SCAN, PBEsol and RPBE": "The stress passes through a smooth peak."}, "earlier_instability": "Whether a distortion that the path forbids sets in earlier wasn't tested. In r²SCAN, in the pure host, no tested phonon or long wave is clearly unstable at a strain of 6.2%, where the stress is 98% of its highest.", "pure_host_peak_stress_on_the_same_k_points_GPa": {"r2SCAN": 5.43, "PBEsol": 5.67, "RPBE": 4.43}, "change_from_the_pure_host_percent": {"r2SCAN": -36.7, "PBEsol": -33.5, "RPBE": -31.8}, "agreement_on_the_change": "The methods agree on the sign. They span 4.9 percentage points, or 14% of their mean size.", "unstrained_crystal": {"space_group": "Fmmm (69)", "conventional_cell_to_which_the_indices_refer_as_a_mean_over_the_supercell": {"r2SCAN": {"a_ang": 3.649}, "PBEsol": {"a_ang": 3.635}, "RPBE": {"a_ang": 3.745}}, "volume_that_the_guest_adds_good_to_about_1_r2SCAN_ang3": 11.7, "structure_r2SCAN": {"cell_ang": [[3.647, 0.0, 5.161], [3.647, -5.158, 0.0], [3.647, 5.158, 0.0]], "atoms_ang": ["Cu 1.873 1.324 1.325", "Cu 3.647 2.579 2.580", "Cu 5.422 3.834 3.836", "Cu 1.873 -1.324 1.325", "Cu 3.647 0.000 2.511", "Cu 5.520 1.324 3.836", "Cu 3.647 2.510 0.000", "Cu 3.647 -2.579 2.580", "Cu 5.520 -1.324 3.836", "Cu 3.647 0.000 0.000", "Cu 5.422 1.324 1.325", "Cu 5.422 -3.834 3.836", "Cu 3.647 -2.510 0.000", "Cu 5.422 -1.324 1.325", "Cu 7.295 0.000 2.650", "Zr 0.000 0.000 0.000"]}}, "path_r2SCAN": {"columns": ["strain_percent", "stress_GPa", "energy_meV_per_atom", "volume_change_percent", "strain_along_x_percent", "strain_along_y_percent", "the_Cu–Cu_bond_that_stretches_most_ang"], "rows": ["0.0 | 0.0 | 0.0 | 0.0 | 0.0 | 0.0 | 2.511", "1.0 | 1.08 | 0.4 | 0.4 | -0.9 | 0.3 | 2.543", "2.5 | 2.32 | 2.4 | 0.7 | -2.3 | 0.6 | 2.593", "3.8 | 3.03 | 4.9 | 0.9 | -3.6 | 0.9 | 2.635", "4.4 | 3.22 | 6.3 | 1.0 | -4.3 | 1.1 | 2.657", "5.0 | 3.41 | 7.8 | 1.1 | -5.0 | 1.3 | 2.678", "6.2 | 3.44 | 10.6 | 1.1 | -6.4 | 1.8 | 2.719", "7.5 | 3.36 | 13.9 | 1.2 | -8.1 | 2.5 | 2.766", "10.0 | 1.59 | 18.7 | 0.7 | -13.3 | 5.6 | 2.853"]}, "path_PBEsol_strain_percent_and_stress_GPa": "0.0 0.04; 1.0 1.13; 2.5 2.44; 5.0 3.61; 6.2 3.77; 7.5 3.67; 10.0 2.26", "path_RPBE_strain_percent_and_stress_GPa": "0.0 -0.01; 1.0 0.87; 2.5 1.95; 5.0 2.92; 5.6 2.98; 6.2 3.02; 7.5 2.94; 10.0 2.16", "at_the_highest_stress_r2SCAN": {"space_group": "Fmmm (69)", "stresses_xx_yy_zz_yz_xz_xy_GPa_tension_positive": [-0.03, -0.03, 3.44, 0.0, 0.0, 0.0], "bonds_in_the_cell_with_their_lengths_unstrained_and_here_ang": ["2 Cu–Cu: 2.51 to 2.72", "4 Cu–Cu: 2.65 to 2.86", "4 Cu–Cu: 2.58 to 2.74", "4 Cu–Cu: 2.51 to 2.62", "2 Cu–Zr: 2.65 to 2.76", "2 Cu–Cu: 2.51 to 2.57", "4 Cu–Cu: 2.65 to 2.71", "7 more sets", "8 Cu–Cu: 2.58 to 2.54", "8 Cu–Cu: 2.51 to 2.46", "8 Cu–Cu: 2.65 to 2.59"], "structure": {"cell_ang": [[3.415, 0.0, 5.478], [3.415, -5.249, 0.0], [3.415, 5.249, 0.0]], "atoms_ang": ["Cu 1.760 1.353 1.428", "Cu 3.415 2.625 2.739", "Cu 5.069 3.897 4.050", "Cu 1.760 -1.353 1.428", "Cu 3.415 0.000 2.719", "Cu 5.174 1.353 4.050", "Cu 3.415 2.570 0.000", "Cu 3.415 -2.625 2.739", "Cu 5.174 -1.353 4.050", "Cu 3.415 0.000 0.000", "Cu 5.069 1.353 1.428", "Cu 5.069 -3.897 4.050", "Cu 3.415 -2.570 0.000", "Cu 5.069 -1.353 1.428", "Cu 6.829 0.000 2.759", "Zr 0.000 0.000 0.000"]}}, "run_times": ["r²SCAN relaxation of the crystal, in VASP, 2 runs (1 atoms): 19 to 227 s each on 16 vCPUs (AMD EPYC).", "r²SCAN relaxations of the crystal with its guest, in VASP (16 atoms): 1,818 s on 32 vCPUs (Intel Xeon).", "r²SCAN relaxations along the path, in VASP, 5 runs (16 atoms): 1,351 to 2,315 s each on 32 vCPUs (AMD EPYC, Intel Xeon).", "r²SCAN relaxations along the path, in VASP, 3 runs (1 atoms): 494 to 1,448 s each on 16 vCPUs (AMD EPYC).", "r²SCAN phonons and stiffness of the unstrained crystal, in VASP (32 atoms): 7,975 s on 32 vCPUs (AMD EPYC).", "r²SCAN phonons and stiffness of the strained crystal, in VASP (32 atoms): 3,327 s on 32 vCPUs (AMD EPYC).", "r²SCAN single point at the peak, and a trial of moments, in VASP (16 atoms): 1,862 s on 32 vCPUs (AMD EPYC).", "PBEsol relaxation of the crystal, in VASP (16 atoms): 311 s on 32 vCPUs (AMD EPYC).", "PBEsol relaxations along the path, in VASP, 4 runs (16 atoms): 887 to 2,045 s each on 32 vCPUs (AMD EPYC, Intel Xeon).", "PBEsol relaxation of the crystal, in VASP (1 atoms): 31 s on 16 vCPUs (AMD EPYC).", "PBEsol relaxations along the path, in VASP (1 atoms): 369 s on 16 vCPUs (AMD EPYC).", "RPBE relaxation of the crystal, in VASP (16 atoms): 380 s on 32 vCPUs (AMD EPYC).", "RPBE relaxations along the path, in VASP, 4 runs (16 atoms): 991 to 1,970 s each on 32 vCPUs (AMD EPYC, Intel Xeon).", "RPBE relaxation of the crystal, in VASP (1 atoms): 19 s on 16 vCPUs (AMD EPYC).", "RPBE relaxations along the path, in VASP (1 atoms): 271 s on 16 vCPUs (AMD EPYC)."]}